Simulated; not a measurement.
{"material": "I4/mcm CuAl₂(211) on Cm ScAl₃N₄(010) [wurtzite (11-20)]", "family": "metals on semiconductors and insulators", "design": {"substrate": "ScAl3N4", "film": "CuAl2", "fit": 1}, "method": "One abrupt interface between two stoichiometric slabs in vacuum, at 0 K, with the film strained to the substrate. Indices are on the axes of each space group's standard setting. Each crystal was relaxed beforehand in r²SCAN+rVV10 in VASP. The learned potential PET-MAD ranked its faces and endings, and with D3 chose the arrangement, and but for magnetic metals and some other magnets set the film's thinning and inner displacements and each slab's far face, which DFT holds as they are. r²SCAN+rVV10 in our DFT code (PAW, 480 eV, dipole correction) relaxed up to 6 Å on each side of the interface, and the same atoms of each slab alone, for up to three pairs of endings. The values are those of the pair with the highest work of separation less the cost of its two cuts, which is the potential's less what the bare slabs gain in DFT. Band edges are those of the unstrained bulk crystals in HSE06, plus any spin–orbit shift from r²SCAN in VASP, lined up by the atoms' potentials in each slab's middle, and followed to the interface along any field there.", "check_against_measurements": {"summary": "The barriers were compared with published measurements on 249 pairs, whatever face was measured and with a pair's two barriers related by its measured gap, and were 0.45 eV off for electrons and 0.53 for holes (root mean square), with the largest misses on wide gaps. Their differences between two substrates under one metal beat predicting none, though for electrons only narrowly without the gaps of over 5 eV, but those between two metals on one substrate didn't: they were 0.44 eV off against 0.38, though 70% of those measured at 0.2 eV or more had the right sign. The works were compared with those of 62 pairs, mostly from liquid drops on ceramics or glass and then raised by 28% (the median by which the solid metals' calculated surface energies exceed their liquids' measured surface tensions), and were 0.76 J/m² too high on average, most of all on nitrides, SiC and diamond, and their differences were worse than predicting none (1.04 against 0.54 J/m²). The dipole is unchecked. Where two metals' barriers were calculated to differ by 0.65 eV or more, the measured difference was typically a third of that, so a ranking of metals is the calculation's, and may not hold in real contacts. The 25 electron barriers that were calculated at 0.6 eV or less, with 1.5 eV or more for holes, were 0.5 eV too low on average. About a fifth of the library was added after this comparison: most of its magnets, ordered alloys and semimetals, every crystal of over 24 atoms, and those with Pr, Nd or a noble gas. Eleven electron barriers with those metals, seven of them Cr's, were then 0.77 eV off, or 0.43 without Cr on BN, which was 2.2 eV too low. Three more were stopped unfinished.", "properties": {"electron barrier": {"bar": "missed, with an error in a change of substrate of 0.63 eV, against a bar of 0.40 and 1.31 for predicting no change", "least_change_taken_as_resolved": "0.65 eV"}, "hole barrier": {"bar": "missed, with an error in a change of substrate of 0.80 eV, against a bar of 0.40 and 1.71 for predicting no change", "least_change_taken_as_resolved": "0.8 eV"}}, "failed": {"a barrier's change between two metals on one substrate": "an error of 0.44 eV, against a bar of 0.40 and 0.38 for predicting no change", "work of separation": "an error in a change of 1.04 J/m², against a bar of 0.45 and 0.54 for predicting no change"}}, "known_limit": "Against measurements of liquid metals on crystals with a gap, this method's works of separation did worse than predicting no change. They are those of ideal, clean faces, and can be many times the measured ones, above all on diamond, SiC and nitrides. Our DFT code often warns that a k-mesh, which is shifted off Γ, lacks the crystal's symmetry. For 107 bulk crystals with that warning, the HSE06 gaps were within 0.1 eV of VASP's. Its effect on the slabs is untested.", "warnings": ["ScAl₃N₄ is a small ordered cell, which stands for a crystal whose mixed atoms are usually disordered. Its gap and band edges may differ from a random one's by a few tenths of an eV.", "Nothing tests how far the two crystals would react in time, or whether this interface could be grown. Other faces, endings or oxygen contents can give very different values."], "caution": "Some of these results are doubtful; see the notes after them.", "substrate": {"formula": "ScAl3N4", "space_group": "Cm", "lattice_lengths_A": [11.554, 3.202, 5.592], "face": "(010)", "cells_in_the_ending": 1, "outer_planes_before_relaxing": "ScAl₃N₄, ScAl₃N₄ at 1.6 Å", "on_the_relaxed_bare_face": "each element's outermost atom lies at a depth of 0.0 Å for Sc, 0.1 Å for N and 0.4 Å for Al", "hse06_gap_eV": 5.04, "r2scan_rvv10_gap_without_spin_orbit_coupling_eV": 4.23, "spin_orbit_coupling_included": false, "bare_ionisation_energy_eV": 6.02, "bare_electron_affinity_eV": 0.98}, "film": {"formula": "CuAl2", "space_group": "I4/mcm", "lattice_lengths_A": [5.99, 5.99, 4.791], "face": "(211)", "cells_in_the_ending": 1, "outer_planes_before_relaxing": "CuAl, Al₂ at 0.6 Å, CuAl at 1.1 Å, CuAl at 2.4 Å", "on_the_relaxed_bare_face": "each element's outermost atom lies at a depth of 0.0 Å for Cu and 0.3 Å for Al", "note": "The lattice lengths are the unstrained crystal's, and the bare levels the strained film's.", "bare_work_function_eV": 4.26}, "fit": "3 cells of CuAl₂(211) on 2 of ScAl₃N₄(010), with [1-31] along [101], in 113.1 Å² and 282 atoms; the film is strained by +4.5% and −1.9% in the plane and −0.8% along its normal", "values": {"electron_barrier_eV": 2.04, "hole_barrier_eV": 3.0, "work_of_separation_J_per_m2": 2.03, "shortest_distance_across_A": 1.84, "interface_dipole_eV": 1.23}, "standard_errors": {}, "definitions": {"electron_barrier_eV": "The substrate's conduction edge less the Fermi level.", "hole_barrier_eV": "The Fermi level less the substrate's valence edge.", "work_of_separation_J_per_m2": "The energy to part the interface into two relaxed slabs, with the film still strained.", "shortest_distance_across_A": "The shortest distance between an atom of the substrate and one of the film.", "interface_dipole_eV": "How far joining raises the film's levels against the substrate's, from where a common vacuum level puts them."}, "search": ["the learned potential PET-MAD, with D3's dispersion, relaxed 32 placings, and has a work of separation of 2.24 J/m² for this one", "ScAl₃N₄ ends, before relaxing and in one cell of its face, in ScAl₃N₄, ScAl₃N₄ at 1.6 Å", "CuAl₂ ends, before relaxing and in one cell of its face, in CuAl, Al₂ at 0.6 Å, CuAl at 1.1 Å, CuAl at 2.4 Å", "ScAl₃N₄'s indices are on its ordered cell's axes, and its (010) is the (11-20) face of its parent wurtzite"], "other_endings": [], "bonding": "shortest distance across 1.84 Å (Al–N, the film's atom first); contacts within 1.17 times their covalent radii and 0.7 Å of both atoms' shortest: Al–N 5.3 per nm² at 1.84–1.95 Å, Cu–N 1.8 per nm² at 1.91–2.09 Å, Cu–Al 2.7 per nm² at 2.45–2.86 Å, Cu–Sc 2.7 per nm² at 2.66–2.98 Å, Al–Al 2.7 per nm² at 2.68–2.78 Å, Al–Sc 0.9 per nm² at 2.75 Å", "structure": {"cell_A": [[0.0, 10.111, 0.0], [-11.184, 0.0, 0.0], [0.0, 0.0, 43.2]], "symbols": "Sc Al Al Al N N N N Sc Al Al Al N N N N Sc Al Al Al N N N N Sc Al Al Al N N N N Sc Al Al Al N N N N Sc Al Al Al N N N N Sc Al Al Al N N N N Sc Al Al Al N N N N Sc Al Al Al N N N N Sc Al Al Al N N N N Sc Al Al Al N N N N Sc Al Al Al N N N N Sc Al Al Al N N N N Sc Al Al Al N N N N Sc Al Al Al N N N N Sc Al Al Al N N N N Sc Al Al Al N N N N Sc Al Al Al N N N N Sc Al Al Al N N N N Sc Al Al Al N N N N Sc Al Al Al N N N N Sc Al Al Al N N N N Sc Al Al Al N N N N Sc Al Al Al N N N N Cu Al Al Al Al Cu Cu Al Al Al Al Cu Cu Al Al Al Al Cu Cu Al Al Al Al Cu Cu Al Al Al Al Cu Cu Al Al Al Al Cu Cu Al Al Al Al Cu Cu Al Al Al Al Cu Cu Al Al Al Al Cu Cu Al Al Al Al Cu Cu Al Al Al Al Cu Cu Al Al Al Al Cu Cu Al Al Al Al Cu Cu Al Al Al Al Cu Cu Al Al Al Al Cu", "substrate_atoms": 192, "positions_from_the_learned_potential_A": [[-2.88, 4.99, 6.76], [-1.11, 2.71, 7.34], [-2.58, 0.13, 7.21], [-1.18, 7.66, 7.24], [-0.95, 4.47, 7.04], [-2.73, 1.93, 7.12], [-1.04, 9.41, 6.84], [-2.81, 6.93, 7.12], [-5.57, 10.06, 8.43], [-3.72, 7.6, 8.58], [-5.61, 5.1, 8.53], [-3.76, 2.55, 8.58], [-3.59, 9.51, 8.57], [-5.59, 7.06, 8.59], [-3.86, 4.41, 8.45], [-5.59, 2.03, 8.63], [-2.82, 5.04, 10.11], [-0.91, 2.62, 10.22], [-2.75, 0.04, 10.18], [-0.96, 7.6, 10.2], [-0.82, 4.52, 10.18], [-2.77, 2.01, 10.18], [-1.01, 9.48, 10.11], [-2.81, 7.12, 10.2], [-5.59, 10.11, 11.76], [-3.69, 7.68, 11.76], [-5.56, 5.11, 11.76], [-3.73, 2.54, 11.76], [-3.59, 9.58, 11.76], [-5.55, 7.07, 11.76], [-3.83, 4.41, 11.76], [-5.59, 2.08, 11.76], [-2.79, 5.05, 13.37], [-0.89, 2.63, 13.37], [-2.76, 0.05, 13.37], [-0.93, 7.6, 13.37], [-0.8, 4.53, 13.37], [-2.76, 2.01, 13.37], [-1.04, 9.47, 13.37], [-2.79, 7.13, 13.37], [-5.59, 10.11, 14.97], [-3.69, 7.68, 14.97], [-5.56, 5.11, 14.97], [-3.73, 2.54, 14.97], [-3.59, 9.58, 14.97], [-5.55, 7.07, 14.97], [-3.83, 4.41, 14.97], [-5.59, 2.08, 14.97], [-2.79, 5.05, 16.57], [-0.89, 2.63, 16.57], [-2.76, 0.05, 16.57], [-0.93, 7.6, 16.57], [-0.8, 4.53, 16.57], [-2.76, 2.01, 16.57], [-1.04, 9.47, 16.57], [-2.79, 7.13, 16.57], [-5.59, 10.11, 18.17], [-3.69, 7.68, 18.17], [-5.56, 5.11, 18.17], [-3.73, 2.54, 18.17], [-3.59, 9.58, 18.17], [-5.55, 7.07, 18.17], [-3.83, 4.41, 18.17], [-5.59, 2.08, 18.17], [-2.81, 5.05, 19.79], [-0.9, 2.62, 19.73], [-2.76, 0.04, 19.76], [-0.94, 7.6, 19.74], [-0.82, 4.53, 19.75], [-2.77, 2.02, 19.78], [-1.03, 9.47, 19.79], [-2.79, 7.13, 19.76], [-5.59, 0.02, 21.37], [-3.69, 7.66, 21.33], [-5.56, 5.09, 21.36], [-3.76, 2.56, 21.34], [-3.59, 9.57, 21.38], [-5.55, 7.05, 21.35], [-3.82, 4.43, 21.46], [-5.61, 2.1, 21.34], [-2.84, 5.02, 23.12], [-0.92, 2.6, 22.84], [-2.76, 0.06, 22.95], [-0.93, 7.57, 22.9], [-0.85, 4.49, 22.91], [-2.76, 2.03, 22.96], [-1.05, 9.43, 23.05], [-2.76, 7.07, 22.92], [-5.67, 9.99, 24.6], [-3.65, 7.7, 24.4], [-5.65, 5.21, 24.5], [-3.81, 2.55, 24.45], [-3.62, 9.55, 24.51], [-5.47, 7.11, 24.42], [-3.99, 4.42, 24.79], [-5.52, 1.88, 24.37], [-8.47, 4.99, 6.76], [-6.7, 2.71, 7.34], [-8.17, 0.13, 7.21], [-6.78, 7.66, 7.24], [-6.54, 4.47, 7.04], [-8.33, 1.93, 7.12], [-6.63, 9.41, 6.84], [-8.4, 6.93, 7.12], [-11.16, 10.06, 8.43], [-9.32, 7.6, 8.58], [-0.02, 5.1, 8.53], [-9.35, 2.55, 8.58], [-9.18, 9.51, 8.57], [-11.18, 7.06, 8.59], [-9.46, 4.41, 8.45], [-11.18, 2.03, 8.63], [-8.41, 5.04, 10.11], [-6.5, 2.62, 10.22], [-8.34, 0.04, 10.18], [-6.55, 7.6, 10.2], [-6.41, 4.52, 10.18], [-8.36, 2.01, 10.18], [-6.6, 9.48, 10.11], [-8.4, 7.12, 10.2], [-11.18, 10.11, 11.76], [-9.28, 7.68, 11.76], [-11.15, 5.11, 11.76], [-9.32, 2.54, 11.76], [-9.19, 9.58, 11.76], [-11.14, 7.07, 11.76], [-9.43, 4.41, 11.76], [-11.18, 2.08, 11.76], [-8.39, 5.05, 13.37], [-6.48, 2.63, 13.37], [-8.35, 0.05, 13.37], [-6.53, 7.6, 13.37], [-6.39, 4.53, 13.37], [-8.35, 2.01, 13.37], [-6.63, 9.47, 13.37], [-8.39, 7.13, 13.37], [-11.18, 10.11, 14.97], [-9.28, 7.68, 14.97], [-11.15, 5.11, 14.97], [-9.32, 2.54, 14.97], [-9.19, 9.58, 14.97], [-11.14, 7.07, 14.97], [-9.43, 4.41, 14.97], [-11.18, 2.08, 14.97], [-8.39, 5.05, 16.57], [-6.48, 2.63, 16.57], [-8.35, 0.05, 16.57], [-6.53, 7.6, 16.57], [-6.39, 4.53, 16.57], [-8.35, 2.01, 16.57], [-6.63, 9.47, 16.57], [-8.39, 7.13, 16.57], [-11.18, 10.11, 18.17], [-9.28, 7.68, 18.17], [-11.15, 5.11, 18.17], [-9.32, 2.54, 18.17], [-9.19, 9.58, 18.17], [-11.14, 7.07, 18.17], [-9.43, 4.41, 18.17], [-11.18, 2.08, 18.17], [-8.39, 5.05, 19.77], [-6.49, 2.63, 19.74], [-8.35, 0.04, 19.75], [-6.53, 7.6, 19.74], [-6.39, 4.53, 19.77], [-8.35, 2.01, 19.77], [-6.62, 9.47, 19.78], [-8.38, 7.13, 19.76], [-0.01, 10.1, 21.4], [-9.29, 7.67, 21.32], [-11.16, 5.09, 21.33], [-9.34, 2.55, 21.32], [-9.21, 9.57, 21.34], [-11.14, 7.05, 21.34], [-9.43, 4.42, 21.4], [-0.0, 2.06, 21.3], [-8.42, 5.03, 23.04], [-6.5, 2.59, 22.95], [-8.37, 0.05, 22.9], [-6.55, 7.61, 22.88], [-6.43, 4.51, 22.98], [-8.36, 1.99, 22.94], [-6.67, 9.46, 22.95], [-8.38, 7.11, 22.93], [-0.1, 9.92, 24.74], [-9.27, 7.67, 24.46], [-11.17, 5.07, 24.44], [-9.44, 2.48, 24.43], [-9.23, 9.58, 24.5], [-11.09, 7.02, 24.45], [-9.52, 4.31, 24.61], [-0.03, 1.87, 24.31], [-1.32, 9.37, 36.44], [-4.96, 6.99, 36.11], [-1.93, 7.06, 35.91], [-2.94, 1.28, 36.02], [-3.82, 4.56, 35.72], [-3.55, 8.99, 35.49], [-1.86, 5.17, 34.25], [-1.6, 9.51, 33.96], [-6.09, 6.02, 33.71], [-3.49, 7.14, 33.61], [-4.2, 0.33, 33.38], [-3.91, 4.67, 33.11], [-5.92, 4.18, 31.93], [-1.89, 5.16, 31.69], [-2.63, 8.43, 31.43], [-3.81, 2.84, 31.35], [-4.54, 6.11, 31.03], [-4.22, 0.33, 30.79], [-2.54, 6.57, 29.58], [-5.93, 4.22, 29.44], [-2.95, 4.06, 29.08], [-4.08, 8.63, 28.96], [-1.17, 8.44, 28.77], [-4.6, 6.1, 28.44], [-6.54, 5.45, 27.22], [-2.87, 7.04, 27.01], [-3.28, 9.95, 26.32], [-4.27, 4.29, 26.66], [-5.6, 7.43, 26.31], [-1.11, 0.35, 27.34], [-8.78, 6.0, 36.44], [-1.23, 3.62, 36.11], [-9.38, 3.69, 35.91], [-10.4, 8.02, 36.02], [-0.09, 1.19, 35.72], [-11.01, 5.62, 35.49], [-9.32, 1.8, 34.25], [-9.05, 6.14, 33.96], [-2.36, 2.65, 33.71], [-10.95, 3.77, 33.61], [-0.47, 7.07, 33.38], [-0.18, 1.3, 33.11], [-2.19, 0.81, 31.93], [-9.34, 1.79, 31.69], [-10.09, 5.05, 31.43], [-0.08, 9.58, 31.35], [-0.81, 2.74, 31.04], [-0.53, 7.06, 30.81], [-9.96, 3.15, 29.68], [-2.26, 0.97, 29.41], [-10.45, 0.65, 29.09], [-0.32, 5.19, 29.12], [-8.56, 4.98, 28.69], [-0.75, 2.76, 28.38], [-2.85, 2.26, 27.13], [-9.57, 2.68, 27.25], [-0.29, 7.07, 26.31], [-0.77, 2.34, 25.92], [-1.44, 4.67, 26.78], [-8.55, 4.85, 26.15], [-5.05, 2.63, 36.44], [-8.69, 0.25, 36.11], [-5.65, 0.32, 35.91], [-6.67, 4.65, 36.02], [-7.55, 7.93, 35.72], [-7.28, 2.24, 35.49], [-5.59, 8.54, 34.25], [-5.33, 2.77, 33.96], [-9.82, 9.39, 33.71], [-7.22, 0.4, 33.61], [-7.93, 3.7, 33.38], [-7.64, 8.04, 33.11], [-9.65, 7.55, 31.93], [-5.61, 8.53, 31.69], [-6.36, 1.68, 31.43], [-7.54, 6.21, 31.35], [-8.29, 9.45, 31.07], [-7.97, 3.72, 30.84], [-6.25, 9.89, 29.69], [-9.66, 7.46, 29.45], [-6.66, 7.41, 29.1], [-7.85, 1.7, 29.18], [-4.88, 1.8, 28.78], [-8.3, 9.35, 28.5], [-10.37, 8.87, 27.44], [-6.19, 9.85, 27.3], [-6.93, 3.07, 27.02], [-8.46, 7.22, 27.01], [-8.64, 0.15, 26.17], [-5.09, 1.76, 26.38]], "relaxed_positions_A": [[-2.88, 4.99, 6.76], [-1.11, 2.71, 7.34], [-2.58, 0.13, 7.21], [-1.18, 7.66, 7.24], [-0.95, 4.47, 7.04], [-2.73, 1.93, 7.12], [-1.04, 9.41, 6.84], [-2.81, 6.93, 7.12], [-5.57, 10.06, 8.43], [-3.72, 7.6, 8.58], [-5.61, 5.1, 8.53], [-3.76, 2.55, 8.58], [-3.59, 9.51, 8.57], [-5.59, 7.06, 8.59], [-3.86, 4.41, 8.45], [-5.59, 2.03, 8.63], [-2.82, 5.04, 10.11], [-0.91, 2.62, 10.22], [-2.75, 0.04, 10.18], [-0.96, 7.6, 10.2], [-0.82, 4.52, 10.18], [-2.77, 2.01, 10.18], [-1.01, 9.48, 10.11], [-2.81, 7.12, 10.2], [-5.59, 10.11, 11.76], [-3.69, 7.68, 11.76], [-5.56, 5.11, 11.76], [-3.73, 2.54, 11.76], [-3.59, 9.58, 11.76], [-5.55, 7.07, 11.76], [-3.83, 4.41, 11.76], [-5.59, 2.08, 11.76], [-2.79, 5.05, 13.37], [-0.89, 2.63, 13.37], [-2.76, 0.05, 13.37], [-0.93, 7.6, 13.37], [-0.8, 4.53, 13.37], [-2.76, 2.01, 13.37], [-1.04, 9.47, 13.37], [-2.79, 7.13, 13.37], [-5.59, 10.11, 14.97], [-3.69, 7.68, 14.97], [-5.56, 5.11, 14.97], [-3.73, 2.54, 14.97], [-3.59, 9.58, 14.97], [-5.55, 7.07, 14.97], [-3.83, 4.41, 14.97], [-5.59, 2.08, 14.97], [-2.79, 5.05, 16.57], [-0.89, 2.63, 16.57], [-2.76, 0.05, 16.57], [-0.93, 7.6, 16.57], [-0.8, 4.53, 16.57], [-2.76, 2.01, 16.57], [-1.04, 9.47, 16.57], [-2.79, 7.13, 16.57], [-5.59, 10.11, 18.17], [-3.69, 7.68, 18.17], [-5.56, 5.11, 18.17], [-3.73, 2.54, 18.17], [-3.59, 9.58, 18.17], [-5.55, 7.07, 18.17], [-3.83, 4.41, 18.17], [-5.59, 2.08, 18.17], [-2.81, 5.03, 19.82], [-0.9, 2.62, 19.74], [-2.76, 0.05, 19.78], [-0.94, 7.6, 19.76], [-0.82, 4.52, 19.75], [-2.77, 2.02, 19.77], [-1.03, 9.48, 19.79], [-2.79, 7.11, 19.75], [-5.59, 0.01, 21.4], [-3.69, 7.65, 21.35], [-5.57, 5.09, 21.38], [-3.76, 2.56, 21.36], [-3.59, 9.56, 21.37], [-5.56, 7.05, 21.34], [-3.83, 4.43, 21.48], [-5.61, 2.08, 21.33], [-2.85, 4.98, 23.18], [-0.93, 2.58, 22.86], [-2.77, 0.05, 22.98], [-0.94, 7.54, 22.94], [-0.85, 4.48, 22.91], [-2.77, 2.02, 22.94], [-1.06, 9.4, 23.06], [-2.77, 7.04, 22.92], [-5.7, 9.95, 24.62], [-3.66, 7.67, 24.42], [-5.71, 5.2, 24.54], [-3.8, 2.52, 24.48], [-3.63, 9.53, 24.51], [-5.48, 7.11, 24.41], [-4.06, 4.39, 24.79], [-5.5, 1.83, 24.32], [-8.47, 4.99, 6.76], [-6.7, 2.71, 7.34], [-8.17, 0.13, 7.21], [-6.78, 7.66, 7.24], [-6.54, 4.47, 7.04], [-8.33, 1.93, 7.12], [-6.63, 9.41, 6.84], [-8.4, 6.93, 7.12], [-11.16, 10.06, 8.43], [-9.32, 7.6, 8.58], [-0.02, 5.1, 8.53], [-9.35, 2.55, 8.58], [-9.18, 9.51, 8.57], [-11.18, 7.06, 8.59], [-9.46, 4.41, 8.45], [-11.18, 2.03, 8.63], [-8.41, 5.04, 10.11], [-6.5, 2.62, 10.22], [-8.34, 0.04, 10.18], [-6.55, 7.6, 10.2], [-6.41, 4.52, 10.18], [-8.36, 2.01, 10.18], [-6.6, 9.48, 10.11], [-8.4, 7.12, 10.2], [-11.18, 10.11, 11.76], [-9.28, 7.68, 11.76], [-11.15, 5.11, 11.76], [-9.32, 2.54, 11.76], [-9.19, 9.58, 11.76], [-11.14, 7.07, 11.76], [-9.43, 4.41, 11.76], [-11.18, 2.08, 11.76], [-8.39, 5.05, 13.37], [-6.48, 2.63, 13.37], [-8.35, 0.05, 13.37], [-6.53, 7.6, 13.37], [-6.39, 4.53, 13.37], [-8.35, 2.01, 13.37], [-6.63, 9.47, 13.37], [-8.39, 7.13, 13.37], [-11.18, 10.11, 14.97], [-9.28, 7.68, 14.97], [-11.15, 5.11, 14.97], [-9.32, 2.54, 14.97], [-9.19, 9.58, 14.97], [-11.14, 7.07, 14.97], [-9.43, 4.41, 14.97], [-11.18, 2.08, 14.97], [-8.39, 5.05, 16.57], [-6.48, 2.63, 16.57], [-8.35, 0.05, 16.57], [-6.53, 7.6, 16.57], [-6.39, 4.53, 16.57], [-8.35, 2.01, 16.57], [-6.63, 9.47, 16.57], [-8.39, 7.13, 16.57], [-11.18, 10.11, 18.17], [-9.28, 7.68, 18.17], [-11.15, 5.11, 18.17], [-9.32, 2.54, 18.17], [-9.19, 9.58, 18.17], [-11.14, 7.07, 18.17], [-9.43, 4.41, 18.17], [-11.18, 2.08, 18.17], [-8.39, 5.04, 19.79], [-6.49, 2.63, 19.75], [-8.35, 0.05, 19.76], [-6.53, 7.6, 19.76], [-6.39, 4.53, 19.77], [-8.35, 2.02, 19.76], [-6.62, 9.48, 19.78], [-8.38, 7.12, 19.75], [-0.02, 10.08, 21.44], [-9.29, 7.65, 21.33], [-11.17, 5.1, 21.35], [-9.34, 2.54, 21.34], [-9.22, 9.56, 21.33], [-11.15, 7.05, 21.35], [-9.43, 4.42, 21.41], [-0.01, 2.05, 21.3], [-8.45, 5.0, 23.09], [-6.5, 2.58, 22.96], [-8.39, 0.04, 22.91], [-6.55, 7.59, 22.9], [-6.45, 4.5, 22.97], [-8.37, 1.99, 22.93], [-6.69, 9.44, 22.94], [-8.39, 7.08, 22.92], [-0.12, 9.86, 24.79], [-9.27, 7.66, 24.48], [-11.21, 5.04, 24.5], [-9.45, 2.42, 24.46], [-9.26, 9.57, 24.47], [-11.09, 7.0, 24.48], [-9.55, 4.26, 24.64], [-0.04, 1.82, 24.31], [-1.35, 9.4, 36.5], [-4.99, 7.02, 36.17], [-1.96, 7.1, 35.97], [-2.98, 1.32, 36.08], [-3.85, 4.6, 35.78], [-3.58, 9.02, 35.55], [-1.9, 5.2, 34.31], [-1.63, 9.54, 34.02], [-6.12, 6.06, 33.77], [-3.52, 7.18, 33.67], [-4.23, 0.36, 33.43], [-3.94, 4.71, 33.17], [-5.95, 4.22, 31.99], [-1.92, 5.19, 31.75], [-2.66, 8.46, 31.49], [-3.84, 2.87, 31.41], [-4.57, 6.15, 31.08], [-4.25, 0.37, 30.82], [-2.56, 6.59, 29.63], [-5.94, 4.22, 29.5], [-2.93, 4.07, 29.1], [-4.1, 8.61, 29.01], [-1.17, 8.46, 28.82], [-4.59, 6.06, 28.48], [-6.54, 5.46, 27.26], [-2.87, 7.05, 27.02], [-3.33, 9.94, 26.34], [-4.31, 4.25, 26.67], [-5.59, 7.41, 26.33], [-1.14, 0.33, 27.37], [-8.81, 6.03, 36.5], [-1.27, 3.65, 36.17], [-9.41, 3.73, 35.97], [-10.43, 8.06, 36.08], [-0.13, 1.23, 35.78], [-11.04, 5.65, 35.55], [-9.35, 1.83, 34.31], [-9.09, 6.17, 34.02], [-2.39, 2.69, 33.77], [-10.98, 3.81, 33.67], [-0.5, 7.1, 33.43], [-0.21, 1.34, 33.17], [-2.22, 0.85, 31.99], [-9.37, 1.82, 31.75], [-10.12, 5.09, 31.49], [-0.12, 9.61, 31.41], [-0.84, 2.77, 31.06], [-0.55, 7.08, 30.85], [-9.99, 3.19, 29.71], [-2.27, 0.97, 29.45], [-10.47, 0.65, 29.16], [-0.27, 5.27, 29.04], [-8.57, 5.02, 28.73], [-0.74, 2.76, 28.37], [-2.87, 2.24, 27.15], [-9.56, 2.7, 27.28], [-0.26, 7.02, 26.39], [-0.82, 2.29, 25.92], [-1.5, 4.64, 26.74], [-8.51, 4.82, 26.14], [-5.08, 2.66, 36.5], [-8.72, 0.28, 36.17], [-5.69, 0.36, 35.97], [-6.7, 4.69, 36.08], [-7.58, 7.97, 35.78], [-7.31, 2.28, 35.55], [-5.62, 8.57, 34.31], [-5.36, 2.8, 34.02], [-9.85, 9.43, 33.77], [-7.25, 0.44, 33.67], [-7.96, 3.73, 33.43], [-7.67, 8.08, 33.17], [-9.68, 7.59, 31.99], [-5.65, 8.56, 31.75], [-6.39, 1.72, 31.49], [-7.57, 6.24, 31.41], [-8.31, 9.47, 31.12], [-8.0, 3.75, 30.89], [-6.27, 9.89, 29.73], [-9.67, 7.5, 29.5], [-6.68, 7.38, 29.13], [-7.87, 1.73, 29.23], [-4.88, 1.82, 28.79], [-8.32, 9.38, 28.54], [-10.38, 8.9, 27.45], [-6.2, 9.83, 27.33], [-6.92, 3.08, 27.12], [-8.44, 7.26, 26.99], [-8.65, 0.14, 26.16], [-5.15, 1.75, 26.38]], "largest_force_eV_per_A": 0.076}, "notes_on_the_results": {"warnings": ["The joined cell has rearranged, moving an atom of Cu in CuAl₂ by 2.3 Å, and another search could end elsewhere."]}, "run_times": ["structure search with the learned potential PET-MAD and D3 (282 atoms): 746 s on 16 vCPUs (AMD EPYC).", "r²SCAN+rVV10 potentials and edges of a bulk crystal in our DFT code (8 atoms): 4 s on 16 vCPUs (AMD EPYC).", "HSE06 band edges of a bulk crystal in our DFT code (8 atoms): 8 s on 16 vCPUs (AMD EPYC).", "r²SCAN+rVV10 relaxation of a slab in our DFT code, 3 runs (90 to 282 atoms): 108 to 956 s each on 16 vCPUs (AMD EPYC, Intel Xeon).", "r²SCAN+rVV10 single point of a slab in our DFT code (282 atoms): 396 s on 60 vCPUs (AMD EPYC).", "r²SCAN+rVV10 single point of a slab in our DFT code, 2 runs (90 to 192 atoms): 124 to 137 s each on 16 vCPUs (AMD EPYC, Intel Xeon)."]}